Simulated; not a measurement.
{"series": "Wet etching by HF with H₃O⁺, with 3 further water molecules: M(NH₂)₂(NH₃)–NHM(NH₂)₂(NH₃)", "what_changes": "the element M", "about": "These values are gathered from the members' own records, and the series may have further members that aren't given here. A pair of members is compared in the methods that have both. The methods disagree on it if two put it in opposite orders, each by more than any stated margin, and it's otherwise too close to tell if one is within that margin. Signs are counted likewise. A percentage is null where the mean size is within the margin. Agreement between methods doesn't show that they're right.", "quantities": [{"quantity": "the free-energy barrier at 25 °C, in kJ/mol, as the largest rise from the separate reactants, their complex or an intermediate", "methods_and_checks": ["Each cluster is a free molecule, whose name gives the bond that breaks after a dash, or as atoms 1 and 2 of its SMILES, and one step's rate isn't a film's etch rate. The functionals' values are def2-TZVPD single points by PySCF 2.15.1, in SMD water unless another continuum is named, on B3LYP-D4's structures, which a learned potential proposed, and with B3LYP-D4's vibrations. Any CCSD(T) is Psi4 1.11's DLPNO, with MP2's correction to the basis limit and ωB97M-V's solvation. The separate reactants are the cluster alone, and the etchant with its waters, each at 1 mol/L but for water, which is pure. Every method's barrier is along the path whose top is the lowest found by ωB97M-V, though it may start from a minimum beside that path, and every method's highest free energy is on that same path, which needn't be the lowest by the other methods. These calculations missed their check against measurements. ωB97M-V's barriers are 13 kJ/mol (17%) off on average for molecules in water, and order 49 of 53 clearly different pairs rightly, but its differences are about as far off as the measured ones are large. Against films' etch rates it's 27 kJ/mol (30%) off for Si, Ge and their compounds, and 44 (54%) too low for metals' oxides. It orders only 24 of 35 clear pairs of films rightly, and wrongly makes nitride faster than silica in dilute HF, and Ge slower than Si in H₂O₂.", "A metal starts with at most four neighbours here, fewer than it has in many solids, and so may react far more easily than its film. Its levels include its uptake of water, which is taken to be fast, so they aren't like for like with a nonmetal's. It can take up only the case's own few waters, which it shares with any second metal, so it may still have too few.", "The etchant's parts start together, and the cost of bringing them together from a dilute bath is left out."], "members": [{"member": "Al(NH₂)₂(NH₃)–NHAl(NH₂)₂(NH₃)", "note": "Binding first. Its zero leaves out the coming together of HF and H₃O⁺ from a dilute bath, whose free energy is +21 kJ/mol by ωB97M-V at 1 mol/L, from three waters round each. The cluster's form has NH₂(Al) and NH₂(Al)(Al) in place of the named form's NH(Al)(Al) and NH₃(Al), since none was found that is clearly lower by ωB97M-V.", "ωB97M-V": 73.0, "PBE0-D3(BJ)": 70.5, "r²SCAN-D4": 70.3, "LC-ωPBE-D3(BJ)": 78.6, "ωB97M-V in C-PCM": 74.1}, {"member": "Ga(NH₂)₂(NH₃)–NHGa(NH₂)₂(NH₃)", "note": "Binding first. Its zero leaves out the coming together of HF and H₃O⁺ from a dilute bath, whose free energy is +21 kJ/mol by ωB97M-V at 1 mol/L, from three waters round each. The cluster's form has NH₂(Ga) and NH₂(Ga)(Ga) in place of the named form's NH(Ga)(Ga) and NH₃(Ga), since none was found that is clearly lower by ωB97M-V.", "ωB97M-V": 67.0, "PBE0-D3(BJ)": 65.5, "r²SCAN-D4": 68.1, "LC-ωPBE-D3(BJ)": 68.2, "ωB97M-V in C-PCM": 69.8}, {"member": "In(NH₂)₂(NH₃)–NHIn(NH₂)₂(NH₃)", "note": "Binding first. Its zero leaves out the coming together of HF and H₃O⁺ from a dilute bath, whose free energy is +21 kJ/mol by ωB97M-V at 1 mol/L, from three waters round each. The cluster's form has NH₂(In) and NH₂(In)(In) in place of the named form's NH(In)(In) and NH₃(In), since none was found that is clearly lower by ωB97M-V.", "ωB97M-V": 85.6, "PBE0-D3(BJ)": 79.5, "r²SCAN-D4": 83.5, "LC-ωPBE-D3(BJ)": 86.6, "ωB97M-V in C-PCM": 83.1}], "agreement": {"margin": 4.0, "all methods": {"on_each_member's_sign": {"agree": 3, "disagree": 0}, "on_each_pair's_order": {"agree": 2, "disagree": 0, "too_close_to_tell": 1}}, "PBE0-D3(BJ) against ωB97M-V": {"on_each_member's_sign": {"agree": 3, "disagree": 0}, "on_each_pair's_order": {"agree": 3, "disagree": 0}, "mean_difference": -3.37, "mean_absolute_difference_as_percent_of_the_mean_size": 4.5, "mean_absolute_difference_in_changes_between_members_as_percent_of_their_mean_size": 24.7}, "r²SCAN-D4 against ωB97M-V": {"on_each_member's_sign": {"agree": 3, "disagree": 0}, "on_each_pair's_order": {"agree": 2, "disagree": 0, "too_close_to_tell": 1}, "mean_difference": -1.23, "mean_absolute_difference_as_percent_of_the_mean_size": 2.6, "mean_absolute_difference_in_changes_between_members_as_percent_of_their_mean_size": 20.4}, "LC-ωPBE-D3(BJ) against ωB97M-V": {"on_each_member's_sign": {"agree": 3, "disagree": 0}, "on_each_pair's_order": {"agree": 3, "disagree": 0}, "mean_difference": 2.6, "mean_absolute_difference_as_percent_of_the_mean_size": 3.5, "mean_absolute_difference_in_changes_between_members_as_percent_of_their_mean_size": 24.7}, "ωB97M-V in C-PCM against ωB97M-V": {"on_each_member's_sign": {"agree": 3, "disagree": 0}, "on_each_pair's_order": {"agree": 3, "disagree": 0}, "mean_difference": 0.467, "mean_absolute_difference_as_percent_of_the_mean_size": 2.8, "mean_absolute_difference_in_changes_between_members_as_percent_of_their_mean_size": 28.5}}}, {"quantity": "the path's highest free energy above the separate reactants at 25 °C, in kJ/mol", "methods_and_checks": ["Each cluster is a free molecule, whose name gives the bond that breaks after a dash, or as atoms 1 and 2 of its SMILES, and one step's rate isn't a film's etch rate. The functionals' values are def2-TZVPD single points by PySCF 2.15.1, in SMD water unless another continuum is named, on B3LYP-D4's structures, which a learned potential proposed, and with B3LYP-D4's vibrations. Any CCSD(T) is Psi4 1.11's DLPNO, with MP2's correction to the basis limit and ωB97M-V's solvation. The separate reactants are the cluster alone, and the etchant with its waters, each at 1 mol/L but for water, which is pure. Every method's barrier is along the path whose top is the lowest found by ωB97M-V, though it may start from a minimum beside that path, and every method's highest free energy is on that same path, which needn't be the lowest by the other methods. These calculations missed their check against measurements. ωB97M-V's barriers are 13 kJ/mol (17%) off on average for molecules in water, and order 49 of 53 clearly different pairs rightly, but its differences are about as far off as the measured ones are large. Against films' etch rates it's 27 kJ/mol (30%) off for Si, Ge and their compounds, and 44 (54%) too low for metals' oxides. It orders only 24 of 35 clear pairs of films rightly, and wrongly makes nitride faster than silica in dilute HF, and Ge slower than Si in H₂O₂.", "A metal starts with at most four neighbours here, fewer than it has in many solids, and so may react far more easily than its film. Its levels include its uptake of water, which is taken to be fast, so they aren't like for like with a nonmetal's. It can take up only the case's own few waters, which it shares with any second metal, so it may still have too few.", "The etchant's parts start together, and the cost of bringing them together from a dilute bath is left out."], "members": [{"member": "Al(NH₂)₂(NH₃)–NHAl(NH₂)₂(NH₃)", "ωB97M-V": -384.9, "PBE0-D3(BJ)": -364.7, "r²SCAN-D4": -385.1, "LC-ωPBE-D3(BJ)": -385.2, "ωB97M-V in C-PCM": -375.7}, {"member": "Ga(NH₂)₂(NH₃)–NHGa(NH₂)₂(NH₃)", "ωB97M-V": -270.4, "PBE0-D3(BJ)": -244.7, "r²SCAN-D4": -274.1, "LC-ωPBE-D3(BJ)": -259.7, "ωB97M-V in C-PCM": -259.9}, {"member": "In(NH₂)₂(NH₃)–NHIn(NH₂)₂(NH₃)", "ωB97M-V": -346.0, "PBE0-D3(BJ)": -324.0, "r²SCAN-D4": -354.2, "LC-ωPBE-D3(BJ)": -351.6, "ωB97M-V in C-PCM": -345.7}], "agreement": {"margin": 4.0, "all methods": {"on_each_member's_sign": {"agree": 3, "disagree": 0}, "on_each_pair's_order": {"agree": 3, "disagree": 0}}, "PBE0-D3(BJ) against ωB97M-V": {"on_each_member's_sign": {"agree": 3, "disagree": 0}, "on_each_pair's_order": {"agree": 3, "disagree": 0}, "mean_difference": 22.6, "mean_absolute_difference_as_percent_of_the_mean_size": 6.8, "mean_absolute_difference_in_changes_between_members_as_percent_of_their_mean_size": 4.8}, "r²SCAN-D4 against ωB97M-V": {"on_each_member's_sign": {"agree": 3, "disagree": 0}, "on_each_pair's_order": {"agree": 3, "disagree": 0}, "mean_difference": -4.03, "mean_absolute_difference_as_percent_of_the_mean_size": 1.2, "mean_absolute_difference_in_changes_between_members_as_percent_of_their_mean_size": 7.0}, "LC-ωPBE-D3(BJ) against ωB97M-V": {"on_each_member's_sign": {"agree": 3, "disagree": 0}, "on_each_pair's_order": {"agree": 3, "disagree": 0}, "mean_difference": 1.6, "mean_absolute_difference_as_percent_of_the_mean_size": 1.7, "mean_absolute_difference_in_changes_between_members_as_percent_of_their_mean_size": 14.2}, "ωB97M-V in C-PCM against ωB97M-V": {"on_each_member's_sign": {"agree": 3, "disagree": 0}, "on_each_pair's_order": {"agree": 3, "disagree": 0}, "mean_difference": 6.67, "mean_absolute_difference_as_percent_of_the_mean_size": 2.0, "mean_absolute_difference_in_changes_between_members_as_percent_of_their_mean_size": 8.9}}}]}